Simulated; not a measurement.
{"formula": "TaSbO4", "space_group": "Pna2_1", "property": "effective masses", "method": {"name": "r²SCAN without spin–orbit coupling or phonons, as the bare bands' conductivity masses, averaged over each edge's carriers at 300 K", "program": "The DFT code and BoltzTraP2 26.3.1", "known_error": "In our tests against HSE06 with spin–orbit coupling, r²SCAN's mean masses were 8% off for the electrons of 12 semiconductors and 13% off for the holes of nine, which were mostly too light."}, "notes": ["A carrier's mass is the harmonic mean over directions.", "The distance to the next band is the least at one k-point, among the states within 0.1 eV of the edge.", "Spin–orbit coupling on its heavy atoms can change the masses markedly.", "Coordinates of k are in the reciprocal axes of the conventional cell.", "The remaining notes are on the crystal's structure and ground state.", "In a wide-gap oxide of Ti, V, Nb, Ta, Mo or W, the gap in r²SCAN is typically 0 to 15% below the measured edge of absorption, by our tests."], "caution": "Some of these results are doubtful; see the notes after them.", "structure": {"cell": {"a": 5.545, "b": 4.931, "c": 11.899}, "sites": [["Ta", "4a", 0.121, 0.0092, 0], ["Sb", "4a", 0.0324, 0.4514, 0.252], ["O", "4a", 0.0794, 0.7084, 0.4395], ["O", "4a", 0.1331, 0.2232, 0.5404], ["O", "4a", 0.1511, 0.8357, 0.8378], ["O", "4a", 0.174, 0.1658, 0.1486]], "relaxed_in": "r²SCAN", "starting_structure": "a guess, made by putting other elements into another crystal's structure, and relaxing or resizing it with learned potentials"}, "values": {"electron_mass_mₑ": 1.4, "electron_masses_by_direction_mₑ": {"along a": 0.89, "along b": 1.5, "along c": 3.4}, "electron_density_of_states_mass_mₑ": 2.1, "effective_density_of_conduction_states_at_300_K_per_cm3": 7.4e+19, "conduction_bottom_at": "Γ", "distance_to_the_next_conduction_band_eV": 0.0, "hole_mass_mₑ": 3.0, "hole_masses_by_direction_mₑ": {"along c": 2.1, "along a": 3.2, "along b": 4.3}, "hole_density_of_states_mass_mₑ": 6.0, "effective_density_of_valence_states_at_300_K_per_cm3": 3.7e+20, "valence_top_at": "near k = (0.13, 0.19, 0.02)", "distance_to_the_next_valence_band_eV": 0.0}, "ground_state": {"method": "r²SCAN", "program": "dft", "energy_above_hull_meV_per_atom": 0, "magnetic_order": "none"}, "notes_on_the_results": {"notes": ["HSE06 puts the valence top at Γ, so the holes' masses may differ from these."]}, "run_times": {"this_property": ["r²SCAN single point with band energies, 6 runs (24 atoms, 36 k-points): from 11 s (bands at 40 k-points) to 53 s (bands at 320 k-points) on 16 vCPUs (AMD EPYC), summing to 3.8 min.", "r²SCAN single point with band energies (24 atoms, 36 k-points, bands at 1 k-point): 18 s on 4 vCPUs (AMD EPYC).", "BoltzTraP2, band interpolation and Boltzmann transport (24 atoms, 8 bands, 670 irreducible k-points): 13 s on 4 vCPUs (AMD EPYC).", "Together these used 63 vCPU-minutes."]}}